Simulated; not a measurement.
{"material": "F-43m AlAs(110) on P-3m1 BaMg₂As₂(0001)", "family": "junctions of semiconductors and insulators", "design": {"substrate": "BaMg2As2", "film": "AlAs", "fit": 1}, "method": "One abrupt interface between two stoichiometric slabs in vacuum, at 0 K, with the film strained to the substrate. Indices are on the axes of each space group's standard setting. Each crystal was relaxed beforehand in r²SCAN+rVV10 in VASP. The learned potential PET-MAD ranked its faces and endings, and with D3 chose the arrangement, and but for magnetic metals and some other magnets set the film's thinning and inner displacements and each slab's far face, which DFT holds as they are. r²SCAN+rVV10 in our DFT code (PAW, 480 eV, dipole correction) relaxed up to 6 Å on each side of the interface, and the same atoms of each slab alone, for up to three pairs of endings. The values are those of the pair with the highest work of separation less the cost of its two cuts, which is the potential's less what the bare slabs gain in DFT. Band edges are those of the unstrained bulk crystals in HSE06, plus any spin–orbit shift from r²SCAN in VASP, lined up by the atoms' potentials in each slab's middle, and followed to the interface along any field there.", "check_against_measurements": {"summary": "The valence offsets were compared with published measurements on 103 pairs, whatever face was measured, and the conduction offsets on 40, many of them derived from measured gaps. They were 0.91 and 0.93 eV off (root mean square). Half of the valence offsets were within 0.38 eV, but 19 missed by over 1 eV, and the worst by 3.9 eV. Sorted afterwards, those with a face that is said to be made neutral by a partly filled plane, or with a warning of a field, did no better than predicting no change, and those with a gap of over 6 eV were about 1.2 eV off. The work and the dipole are unchecked. About a fifth of the library was added after this comparison: most of its magnets, ordered alloys and semimetals, every crystal of over 24 atoms, and those with Pr, Nd or a noble gas.", "properties": {"valence offset": {"bar": "missed, with a mean error in a change of 0.92 eV, against a bar of 0.35 and 1.76 for predicting no change", "least_change_taken_as_resolved": "0.95 eV"}, "conduction offset": {"bar": "missed, with a mean error in a change of 0.70 eV, against a bar of 0.35 and 1.42 for predicting no change", "least_change_taken_as_resolved": "0.95 eV"}}}, "known_limit": "Our DFT code often warns that a k-mesh, which is shifted off Γ, lacks the crystal's symmetry. For 107 bulk crystals with that warning, the HSE06 gaps were within 0.1 eV of VASP's. Its effect on the slabs is untested.", "warnings": ["Nothing tests how far the two crystals would react in time, or whether this interface could be grown. Other faces, endings or oxygen contents can give very different values."], "substrate": {"formula": "BaMg2As2", "space_group": "P-3m1", "lattice_lengths_A": [4.468, 4.468, 7.729], "face": "(0001)", "cells_in_the_ending": 1, "outer_planes_before_relaxing": "Mg, As at 0.8 Å, Ba at 2.9 Å", "on_the_relaxed_bare_face": "each element's outermost atom lies at a depth of 0.0 Å for Mg, 0.6 Å for As and 2.8 Å for Ba", "hse06_gap_eV": 1.57, "r2scan_rvv10_gap_without_spin_orbit_coupling_eV": 1.4, "spin_orbit_coupling_included": true, "bare_ionisation_energy_eV": 4.26, "bare_electron_affinity_eV": 2.68}, "film": {"formula": "AlAs", "space_group": "F-43m", "lattice_lengths_A": [5.667, 5.667, 5.667], "face": "(110)", "cells_in_the_ending": 1, "outer_planes_before_relaxing": "AlAs, AlAs at 2.0 Å", "on_the_relaxed_bare_face": "each element's outermost atom lies at a depth of 0.0 Å for As and 0.7 Å for Al", "note": "The lattice lengths are the unstrained crystal's, and the bare levels the strained film's.", "hse06_gap_eV": 1.98, "r2scan_rvv10_gap_without_spin_orbit_coupling_eV": 1.76, "spin_orbit_coupling_included": true, "bare_ionisation_energy_eV": 5.64, "bare_electron_affinity_eV": 3.66}, "fit": "4 cells of AlAs(110) on 5 of BaMg₂As₂(0001), with [1-10] along [1-100], in 86.4 Å² and 147 atoms; the film is strained by −1.5% and −3.4% in the plane and +1.4% along its normal", "values": {"valence_offset_eV": 0.06, "conduction_offset_eV": 0.47, "work_of_separation_J_per_m2": 0.82, "shortest_distance_across_A": 2.5, "interface_dipole_eV": 1.44, "alignment": "between types I and II, as the two valence edges are nearly level"}, "standard_errors": {}, "definitions": {"valence_offset_eV": "The film's valence edge less the substrate's.", "conduction_offset_eV": "The film's conduction edge less the substrate's.", "work_of_separation_J_per_m2": "The energy to part the interface into two relaxed slabs, with the film still strained.", "shortest_distance_across_A": "The shortest distance between an atom of the substrate and one of the film.", "interface_dipole_eV": "How far joining raises the film's levels against the substrate's, from where a common vacuum level puts them."}, "search": ["the learned potential PET-MAD, with D3's dispersion, relaxed 32 placings, and has a work of separation of 0.82 J/m² for this one", "BaMg₂As₂ ends, before relaxing and in one cell of its face, in Mg, As at 0.8 Å, Ba at 2.9 Å", "AlAs ends, before relaxing and in one cell of its face, in AlAs, AlAs at 2.0 Å"], "other_endings": [], "bonding": "shortest distance across 2.50 Å (As–Mg, the film's atom first); contacts within 1.17 times their covalent radii and 0.7 Å of both atoms' shortest: As–Mg 5.8 per nm² at 2.50–2.96 Å, Al–As 3.5 per nm² at 2.56–2.69 Å, Al–Mg 1.2 per nm² at 2.99 Å", "structure": {"cell_A": [[0.0, 7.739, 0.0], [-11.17, -3.869, 0.0], [0.0, 0.0, 53.76]], "symbols": "Mg As Ba As Mg Mg As Ba As Mg Mg As Ba As Mg Mg As Ba As Mg Mg As Ba As Mg Mg As Ba As Mg Mg As Ba As Mg Mg As Ba As Mg Mg As Ba As Mg Mg As Ba As Mg Mg As Ba As Mg Mg As Ba As Mg Mg As Ba As Mg Mg As Ba As Mg Mg As Ba As Mg Al As Al As Al As Al As Al As Al As Al As Al As Al As Al As Al As Al As Al As Al As Al As Al As Al As Al As Al As Al As Al As Al As Al As Al As Al As Al As Al As Al As Al As Al As Al As Al As Al As Al As Al As Al As", "substrate_atoms": 75, "positions_from_the_learned_potential_A": [[-6.71, 1.29, 6.96], [-8.94, 2.58, 7.53], [-8.93, 0.0, 9.73], [-6.7, 1.29, 11.84], [-8.94, 2.58, 12.64], [-6.7, 1.29, 14.53], [-8.94, 2.58, 15.33], [-8.94, -0.0, 17.45], [-6.7, 1.29, 19.57], [-8.94, 2.58, 20.37], [-6.7, 1.29, 22.26], [-8.94, 2.58, 23.06], [-8.97, -0.0, 25.15], [-6.66, 1.27, 26.87], [-8.47, 2.58, 28.2], [-2.24, 1.29, 6.96], [-4.47, 2.58, 7.53], [-4.47, 0.0, 9.73], [-2.23, 1.29, 11.84], [-4.47, 2.58, 12.64], [-2.23, 1.29, 14.53], [-4.47, 2.58, 15.33], [-4.47, -0.0, 17.45], [-2.23, 1.29, 19.57], [-4.47, 2.58, 20.37], [-2.23, 1.29, 22.26], [-4.47, 2.58, 23.06], [-4.45, -0.07, 25.12], [-2.34, 1.29, 27.02], [-4.53, 2.49, 27.92], [-4.47, 5.16, 6.96], [-6.71, -1.29, 7.53], [-6.7, 3.87, 9.73], [-4.47, 5.16, 11.84], [-6.7, -1.29, 12.64], [-4.47, 5.16, 14.53], [-6.7, -1.29, 15.33], [-6.7, 3.87, 17.45], [-4.47, 5.16, 19.57], [-6.7, -1.29, 20.37], [-4.47, 5.16, 22.26], [-6.7, -1.29, 23.06], [-6.7, 3.89, 25.13], [-4.37, 5.18, 27.68], [-6.87, -1.09, 28.07], [-8.94, -2.58, 6.96], [-0.0, 2.58, 7.53], [-11.17, -3.86, 9.73], [-8.94, -2.58, 11.84], [0.0, 2.58, 12.64], [-8.94, -2.58, 14.53], [0.0, 2.58, 15.33], [0.0, 0.0, 17.45], [-8.94, -2.58, 19.57], [0.0, 2.58, 20.37], [-8.94, -2.58, 22.26], [0.0, 2.58, 23.06], [-11.14, 3.87, 25.24], [-9.13, -2.59, 27.87], [-0.33, 2.66, 27.94], [-0.0, 5.16, 6.96], [-2.24, 6.45, 7.53], [-2.23, 3.87, 9.73], [0.0, 5.16, 11.84], [-2.23, 6.45, 12.64], [0.0, 5.16, 14.53], [-2.23, 6.45, 15.33], [-2.23, 3.87, 17.45], [0.0, 5.16, 19.57], [-2.23, 6.45, 20.37], [0.0, 5.16, 22.26], [-2.23, 6.45, 23.06], [-2.25, 3.91, 25.17], [-10.88, 1.33, 27.49], [-2.06, 6.62, 28.16], [-10.86, -2.74, 46.08], [-6.46, 3.06, 46.8], [-7.61, 3.06, 44.63], [-9.06, -2.75, 44.49], [-10.43, -2.74, 42.47], [-6.3, 3.06, 42.53], [-7.62, 3.06, 40.47], [-9.06, -2.74, 40.47], [-10.41, -2.75, 38.44], [-6.27, 3.06, 38.44], [-7.62, 3.06, 36.41], [-9.06, -2.74, 36.41], [-10.4, -2.76, 34.36], [-6.27, 3.07, 34.38], [-7.59, 3.02, 32.34], [-9.03, -2.79, 32.32], [-10.3, -2.72, 30.23], [-6.37, 3.07, 30.18], [-5.28, 4.99, 46.08], [-0.88, 3.06, 46.8], [-2.02, 3.06, 44.63], [-3.47, 4.99, 44.49], [-4.85, 5.0, 42.47], [-0.71, 3.06, 42.53], [-2.04, 3.06, 40.47], [-3.47, 4.99, 40.47], [-4.83, 4.99, 38.44], [-0.68, 3.06, 38.44], [-2.04, 3.06, 36.41], [-3.47, 4.99, 36.41], [-4.81, 5.0, 34.33], [-0.63, 3.07, 34.42], [-2.0, 3.08, 32.43], [-3.46, 4.98, 32.25], [-4.85, 5.01, 30.18], [-0.75, 2.97, 30.41], [-10.86, 1.12, 46.08], [-6.46, -0.81, 46.8], [-7.61, -0.81, 44.63], [-9.06, 1.12, 44.49], [-10.43, 1.13, 42.47], [-6.3, -0.81, 42.53], [-7.62, -0.81, 40.47], [-9.06, 1.12, 40.47], [-10.41, 1.12, 38.44], [-6.27, -0.81, 38.44], [-7.62, -0.81, 36.41], [-9.06, 1.12, 36.41], [-10.36, 1.14, 34.32], [-6.28, -0.81, 34.4], [-7.71, -0.79, 32.43], [-9.12, 1.15, 32.17], [-10.79, 1.16, 30.15], [-6.29, -0.83, 30.5], [-5.28, 1.12, 46.08], [-0.88, 6.93, 46.8], [-2.02, 6.93, 44.63], [-3.47, 1.12, 44.49], [-4.85, 1.13, 42.47], [-0.71, 6.93, 42.53], [-2.04, 6.93, 40.47], [-3.47, 1.12, 40.47], [-4.83, 1.12, 38.44], [-0.68, 6.93, 38.44], [-2.04, 6.93, 36.41], [-3.47, 1.12, 36.41], [-4.87, 1.13, 34.46], [-0.67, 6.91, 34.42], [-2.01, 6.92, 32.4], [-3.42, 1.14, 32.53], [-5.16, 1.16, 30.92], [-0.79, 7.09, 30.37]], "relaxed_positions_A": [[-6.71, 1.29, 6.96], [-8.94, 2.58, 7.53], [-8.93, 0.0, 9.73], [-6.7, 1.29, 11.84], [-8.94, 2.58, 12.64], [-6.7, 1.29, 14.53], [-8.94, 2.58, 15.33], [-8.94, 0.0, 17.45], [-6.7, 1.29, 19.57], [-8.94, 2.58, 20.37], [-6.7, 1.29, 22.26], [-8.94, 2.58, 23.06], [-8.97, -0.01, 25.17], [-6.67, 1.27, 26.86], [-8.47, 2.58, 28.22], [-2.24, 1.29, 6.96], [-4.47, 2.58, 7.53], [-4.47, 0.0, 9.73], [-2.23, 1.29, 11.84], [-4.47, 2.58, 12.64], [-2.23, 1.29, 14.53], [-4.47, 2.58, 15.33], [-4.47, 0.0, 17.45], [-2.23, 1.29, 19.57], [-4.47, 2.58, 20.37], [-2.23, 1.29, 22.26], [-4.47, 2.58, 23.06], [-4.45, -0.08, 25.14], [-2.34, 1.29, 27.0], [-4.53, 2.48, 27.93], [-4.47, 5.16, 6.96], [-6.71, -1.29, 7.53], [-6.7, 3.87, 9.73], [-4.47, 5.16, 11.84], [-6.7, -1.29, 12.64], [-4.47, 5.16, 14.53], [-6.7, -1.29, 15.33], [-6.7, 3.87, 17.45], [-4.47, 5.16, 19.57], [-6.7, -1.29, 20.37], [-4.47, 5.16, 22.26], [-6.7, -1.29, 23.06], [-6.7, 3.9, 25.15], [-4.38, 5.18, 27.68], [-6.87, -1.09, 28.06], [-8.94, -2.58, 6.96], [-0.0, 2.58, 7.53], [-11.17, -3.86, 9.73], [-8.94, -2.58, 11.84], [0.0, 2.58, 12.64], [-8.94, -2.58, 14.53], [0.0, 2.58, 15.33], [0.0, 0.0, 17.45], [-8.94, -2.58, 19.57], [0.0, 2.58, 20.37], [-8.94, -2.58, 22.26], [0.0, 2.58, 23.06], [-11.14, 3.87, 25.24], [-9.13, -2.59, 27.84], [-0.32, 2.66, 27.93], [-0.0, 5.16, 6.96], [-2.24, 6.45, 7.53], [-2.23, 3.87, 9.73], [0.0, 5.16, 11.84], [-2.23, 6.45, 12.64], [0.0, 5.16, 14.53], [-2.23, 6.45, 15.33], [-2.23, 3.87, 17.45], [0.0, 5.16, 19.57], [-2.23, 6.45, 20.37], [0.0, 5.16, 22.26], [-2.23, 6.45, 23.06], [-2.25, 3.91, 25.18], [-10.89, 1.34, 27.48], [-2.07, 6.63, 28.18], [-10.86, -2.74, 46.11], [-6.46, 3.06, 46.82], [-7.6, 3.06, 44.66], [-9.06, -2.75, 44.52], [-10.43, -2.74, 42.5], [-6.3, 3.06, 42.55], [-7.62, 3.06, 40.5], [-9.06, -2.74, 40.5], [-10.41, -2.75, 38.46], [-6.26, 3.06, 38.46], [-7.62, 3.06, 36.43], [-9.06, -2.74, 36.43], [-10.4, -2.77, 34.37], [-6.27, 3.07, 34.4], [-7.59, 3.01, 32.35], [-9.03, -2.79, 32.32], [-10.3, -2.7, 30.23], [-6.37, 3.07, 30.17], [-5.28, 4.99, 46.11], [-0.88, 3.06, 46.82], [-2.02, 3.06, 44.66], [-3.47, 4.99, 44.52], [-4.85, 5.0, 42.5], [-0.71, 3.06, 42.55], [-2.03, 3.06, 40.5], [-3.47, 4.99, 40.5], [-4.83, 4.99, 38.46], [-0.68, 3.06, 38.46], [-2.03, 3.06, 36.43], [-3.47, 4.99, 36.43], [-4.8, 5.0, 34.35], [-0.63, 3.07, 34.44], [-1.99, 3.08, 32.44], [-3.47, 4.98, 32.26], [-4.86, 5.01, 30.19], [-0.78, 2.96, 30.4], [-10.86, 1.12, 46.11], [-6.46, -0.81, 46.82], [-7.6, -0.81, 44.66], [-9.06, 1.12, 44.52], [-10.43, 1.13, 42.5], [-6.3, -0.81, 42.55], [-7.62, -0.81, 40.5], [-9.06, 1.12, 40.5], [-10.41, 1.12, 38.46], [-6.26, -0.81, 38.46], [-7.62, -0.81, 36.43], [-9.06, 1.12, 36.43], [-10.36, 1.14, 34.33], [-6.29, -0.82, 34.41], [-7.7, -0.79, 32.43], [-9.13, 1.15, 32.17], [-10.8, 1.16, 30.16], [-6.29, -0.83, 30.48], [-5.28, 1.12, 46.11], [-0.88, 6.93, 46.82], [-2.02, 6.93, 44.66], [-3.47, 1.12, 44.52], [-4.85, 1.13, 42.5], [-0.71, 6.93, 42.55], [-2.03, 6.93, 40.5], [-3.47, 1.12, 40.5], [-4.83, 1.12, 38.46], [-0.68, 6.93, 38.46], [-2.03, 6.93, 36.43], [-3.47, 1.12, 36.43], [-4.87, 1.13, 34.48], [-0.67, 6.91, 34.43], [-2.02, 6.92, 32.41], [-3.42, 1.15, 32.52], [-5.16, 1.16, 30.92], [-0.79, 7.1, 30.37]], "largest_force_eV_per_A": 0.037}, "run_times": ["structure search with the learned potential PET-MAD and D3 (147 atoms): 330 s on 16 vCPUs (AMD EPYC).", "r²SCAN+rVV10 potentials and edges of a bulk crystal in our DFT code, 2 runs (2 to 5 atoms): 4 s each on 16 vCPUs (AMD EPYC).", "HSE06 band edges of a bulk crystal in our DFT code, 2 runs (2 to 5 atoms): 6 s each on 16 vCPUs (AMD EPYC).", "r²SCAN+rVV10 relaxation of a slab in our DFT code, 3 runs (72 to 147 atoms): 46 to 427 s each on 16 vCPUs (Intel Xeon).", "r²SCAN+rVV10 single point of a slab in our DFT code, 3 runs (72 to 147 atoms): 49 to 227 s each on 16 vCPUs (Intel Xeon)."]}